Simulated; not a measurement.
{"formula": "BaY4Si3O13", "space_group": "P6_3", "property": "orbital make-up of the electronic states", "method": {"name": "r²SCAN, with Löwdin's projections of the states", "program": "our DFT code", "known_error": "In our tests on 61 crystals, our DFT code and VASP agreed within 0.05 eV on a centre and 1 point on a share nine times in ten, but another choice of orbitals often changes a share by 10 to 60% of itself, and typically moves a centre by 0.1 eV, or by 0.3 for an early metal's d and 0.7 for a metal's p."}, "notes": ["Our DFT code projects the states on free atoms' orbitals, made orthogonal by Löwdin's method, and our own script averages over energy, so counts and shares are approximate.", "A shell's centre is the mean energy of the middle 80% of its filled states, over all its element's atoms, and its marks are the means around their 10% and 90% points. Its count includes its share of the bonds, so a formally empty shell has one too.", "What a shell has below the lowest energy that is counted, as in the 2s bands of N, O and F, is left out, so its count can be short.", "Energies are from the valence-band top, and states are counted down to −12 eV, or −17 for Ba 5p. A shell may have gaps between its marks, so its centre is a mean and needn't be a level. Weight in a distant band can pull a mark far out, and the centre too.", "The shares of the highest filled and the lowest empty state are means over any states that are degenerate with them. Those within 0.3 eV can differ, since a flatter band nearby can outweigh that state.", "The rest of the states lies in shells that aren't named, such as most elements' outer s, or in no orbital, as between the atoms. Most metals' empty p shells aren't projected on, so their neighbours' counts and shares take in part of that weight.", "The empty d shell of Ba is projected on for the shares, and not for the counts.", "The d shells of Ba and Y are wide enough to take in part of the neighbours' states, so their weight in the filled states can be too high.", "These states are calculated without spin–orbit coupling, which would split Ba 5p.", "The remaining notes are on the crystal's structure and ground state.", "The gap in r²SCAN is typically 20 to 30% too narrow, by our tests."], "values": {"filled_shells": {"Ba 5p": {"electrons_per_atom": 5.9, "centre_eV": -9.98, "lower_mark_eV": -10.1, "upper_mark_eV": -7.0}, "Y 4d": {"electrons_per_atom": 1.1, "centre_eV": -2.74, "lower_mark_eV": -5.0, "upper_mark_eV": -1.0}, "Si 3p": {"electrons_per_atom": 0.9, "centre_eV": -4.1, "lower_mark_eV": -4.8, "upper_mark_eV": -2.6}, "O 2p": {"electrons_per_atom": 5.1, "centre_eV": -2.37, "lower_mark_eV": -4.9, "upper_mark_eV": -0.7}}, "shares_within_0.3_eV_of_the_valence_band_top_percent": {"O 2p": 93, "Y 4d": 5, "the rest": 2}, "shares_within_0.3_eV_of_the_conduction_band_bottom_percent": {"Y 4d": 68, "Ba 5d": 13, "O 2p": 6, "Si 3p": 4, "the rest": 10}, "shares_of_the_highest_filled_state_percent": {"O 2p": 92, "Y 4d": 6, "the rest": 1}, "shares_of_the_lowest_empty_state_percent": {"Y 4d": 65, "Ba 5d": 16, "Si 3p": 6, "O 2p": 4, "the rest": 10}}, "structure": {"cell": {"a": 9.41, "c": 7.017}, "sites": [["Ba", "2b", "1/3", "2/3", -0.0034], ["Y", "2b", "1/3", "2/3", 0.4982], ["Y", "6c", 0.005, 0.7709, 0.2453], ["Si", "6c", 0.0213, 0.6349, 0.7493], ["O", "2a", 0, 0, 0.2672], ["O", "6c", 0.1009, 0.7571, 0.9317], ["O", "6c", 0.0699, 0.7604, 0.5691], ["O", "6c", 0.1068, 0.5229, 0.7112], ["O", "6c", 0.1756, 0.4708, 0.2818]], "relaxed_in": "r²SCAN", "starting_structure": "a guess, made by putting other elements into a known structure and scaling its cell"}, "ground_state": {"method": "r²SCAN", "program": "our DFT code", "energy_above_hull_meV_per_atom": 23, "magnetic_order": "none"}, "notes_on_the_results": {"notes": ["The highest energy at which Ba 5p holds most of the states is −9.88 eV, and the next band begins 3.55 eV above that."]}, "run_times": {"this_property": ["Our DFT code, r²SCAN single point with density of states, 2 runs (42 atoms, 36 k-points, 392-point k-mesh for the density of states): 1.7 to 1.8 min each on 16 vCPUs (AMD EPYC).", "Of these, the runs added for the analysis of the shells (methods run: r²SCAN) used 28 vCPU-minutes.", "Of these, the runs added for the analysis of the band edges (methods run: r²SCAN) used 29 vCPU-minutes.", "A calculation may also rest on runs that weren't added for it."]}}